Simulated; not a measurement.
{"formula": "Ta12WO33", "space_group": "C2", "property": "band gap", "method": {"name": "HSE06, without phonons or spin–orbit coupling, but for the values that name the coupling", "program": "dft", "known_error": "In our tests on 25 oxides of early transition metals to which it gave 2 to 4 eV, HSE06 missed the measured gap, mostly an edge of absorption, by 0.4 eV on average, and was usually too wide."}, "notes": ["The change that spin–orbit coupling makes to the gap is from HSE06 made self-consistent with it.", "Coordinates of k are in the reciprocal axes of the conventional cell."], "values": {"band_gap_eV": 3.75, "gap_type": "indirect", "valence_top_at": "zone-boundary point k = (0.5, 0.5, 0)", "conduction_bottom_at": "Γ", "least_direct_gap_eV": 4.14, "least_direct_gap_at": "Γ", "band_gap_with_spin_orbit_eV": 3.74, "least_direct_gap_with_spin_orbit_eV": 4.12}, "structure": {"cell": {"a": 22.39, "b": 3.821, "c": 17.808, "beta": 123.43}, "sites": [["Ta", "4c", 0.0348, -0.001, 0.2861], ["Ta", "4c", 0.0831, 0.0014, 0.6192], ["Ta", "4c", 0.1306, 0.4962, 0.2325], ["Ta", "4c", 0.1339, 0.0076, 0.9549], ["Ta", "4c", 0.2015, 1, 0.5261], ["Ta", "4c", 0.2473, 0.5043, 0.1374], ["W", "2a", 0, 0.7537, 0], ["O", "2b", 0, 0.0017, 0.5], ["O", "4c", 0.0242, 1, 0.6737], ["O", "4c", 0.0341, 0.4984, 0.0986], ["O", "4c", 0.0492, 0.0017, 0.8442], ["O", "4c", 0.0504, 0.4991, 0.2696], ["O", "4c", 0.0721, 0.0049, 0.0132], ["O", "4c", 0.0899, 0.5013, 0.631], ["O", "4c", 0.1058, 0.9982, 0.2309], ["O", "4c", 0.1224, -0.0005, 0.4029], ["O", "4c", 0.1473, 1.0006, 0.5739], ["O", "4c", 0.1493, 0.5053, 0.9905], ["O", "4c", 0.1751, 0.0027, 0.7498], ["O", "4c", 0.1788, 0.5026, 0.1752], ["O", "4c", 0.197, 0.0043, 0.9183], ["O", "4c", 0.2075, 0.4991, 0.3493], ["O", "4c", 0.2218, 0.4998, 0.5188], ["O", "4c", 0.2233, 0.0045, 0.1014]], "relaxed_in": "r²SCAN", "starting_structure": "a guess, made by putting other elements into another crystal's structure, and relaxing or resizing it with learned potentials"}, "ground_state": {"method": "r²SCAN", "program": "dft", "energy_above_hull_meV_per_atom": 0, "band_gap_eV": 2.81, "band_gap_with_spin_orbit_eV": 2.79, "magnetic_order": "none"}, "run_times": {"this_property": ["HSE06 single point with band energies (46 atoms, 24 k-points, bands at 4 k-points): 2.0 min on 32 vCPUs (AMD EPYC).", "HSE06 single point with band energies (46 atoms, 12 k-points, bands at 1 k-point): 94 s on 16 vCPUs (AMD EPYC).", "HSE06+SOC single point with band energies (46 atoms, 12 k-points, bands at 1 k-point): 60 min on 8 vCPUs (Intel Xeon).", "Together these used 9.5 vCPU-hours."]}}